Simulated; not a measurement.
{"formula": "CsRbTiTe3", "space_group": "C2/m", "property": "band gap", "method": {"name": "HSE06, without phonons or spin–orbit coupling, but for the values that name the coupling", "program": "dft", "known_error": "In our tests on 150 semiconductors to which it gave 1 to 4 eV, HSE06 missed the measured gap by 0.3 eV on average, and was up to about 1 eV too narrow in ionic ones."}, "notes": ["The change that spin–orbit coupling makes to the gap is from HSE06 made self-consistent with it."], "values": {"band_gap_eV": 1.44, "gap_type": "direct", "valence_top_at": "Γ", "conduction_bottom_at": "Γ", "least_direct_gap_eV": 1.44, "band_gap_with_spin_orbit_eV": 1.41, "least_direct_gap_with_spin_orbit_eV": 1.41}, "structure": {"cell": {"a": 14.81, "b": 7.736, "c": 10.811, "beta": 123.57}, "sites": [["Cs", "4i", 0.1954, 0, 0.8273], ["Rb", "4i", 0.41, 0, 0.6358], ["Ti", "4i", 0.1177, 0, 0.1833], ["Te", "4g", 0, 0.2579, 0], ["Te", "4i", 0.1145, 0, 0.4161], ["Te", "4i", 0.3105, 0, 0.2439]], "relaxed_in": "r²SCAN+rVV10", "starting_structure": "a guess, made by putting other elements into another crystal's structure, and relaxing or resizing it with learned potentials"}, "ground_state": {"method": "r²SCAN+rVV10", "program": "dft", "energy_above_hull_meV_per_atom": 18, "band_gap_eV": 0.87, "band_gap_with_spin_orbit_eV": 0.84, "magnetic_order": "none"}, "run_times": {"this_property": ["HSE06 single point with band energies (12 atoms, 36 k-points, bands at 7 k-points): 36 s on 32 vCPUs (Intel Xeon).", "HSE06 single point (12 atoms, 12 k-points): 8 s on 16 vCPUs (AMD EPYC).", "HSE06+SOC single point (12 atoms, 12 k-points): 2.3 min on 16 vCPUs (Intel Xeon).", "Together these used 58 vCPU-minutes."]}}